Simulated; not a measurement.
{"formula": "HfV4S8", "space_group": "P6_3/mmc", "property": "altermagnetism and spin splitting", "method": {"name": "r²SCAN", "program": "dft", "known_error": "Its classing of a given order agreed with a second analysis for all 137 antiferromagnets in our tests, so it is as sure as the calculated order and structure."}, "notes": ["The values leave out spin–orbit coupling.", "The remaining notes are on the crystal's structure and ground state.", "A non-collinear magnetic order, of which none was calculated, may be lower.", "r²SCAN can choose the wrong magnetic order, or give one to a crystal that really has none."], "caution": "The crystal's structure or ground state is in some doubt; see the notes after the results.", "structure": {"cell": {"a": 6.519, "c": 12.458}, "sites": [["Hf", "2a", 0, 0, 0], ["V", "2b", 0, 0, 0.25], ["V", "6h", 0.4916, 0.9832, 0.25], ["S", "4f", "1/3", "2/3", 0.1297], ["S", "12k", 0.1683, 0.3366, 0.6328]], "relaxed_in": "r²SCAN", "starting_structure": "a guess, made by putting other elements into a known structure and scaling its cell"}, "values": {"is_altermagnet": false, "largest_spin_moment_within_a_sphere_μB": 1.01, "best_other_order_less_best_altermagnet_meV_per_magnetic_atom": -5.7}, "ground_state": {"method": "r²SCAN", "program": "dft", "energy_above_hull_meV_per_atom": 113, "magnetic_order": "antiferromagnetic"}, "notes_on_the_results": {"notes": ["In the calculated order, spins are opposed in 2/3 of the V2–V2 pairs at 3.09 Å and in 2/3 of the V1–V2 pairs at 3.26 Å. An element's sites are numbered as they come in the structure. The real crystal's pattern can be another.", "It isn't an altermagnet, since a translation takes one spin's atoms to the other's, which makes the two spins' bands the same at every k-point. Of the orders that were searched, the best altermagnet lies 5.7 meV per V higher. That compares the best order of each sort on the structure and k-points of the search's rougher runs, and so leaves out what each gains by relaxing. The two oppose about the same shares of the near pairs of spins, so a list of orders by those shares may show them as one.", "The remaining notes are on the crystal's structure and ground state.", "In its magnetic order, a distortion shifts atoms by up to 0.01 Å, which is averaged out in the structure that is given.", "Without a U, the gap in r²SCAN of a compound with moments on an open d shell can be several times too narrow."]}}